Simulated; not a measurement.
{"formula": "Nb5In", "space_group": "Cmmm", "property": "orbital make-up of the electronic states", "method": {"name": "r²SCAN, with Löwdin's projections of the states", "program": "our DFT code", "known_error": "In our tests on 61 crystals, our DFT code and VASP agreed within 0.05 eV on a centre and 1 point on a share nine times in ten, but another choice of orbitals often changes a share by 10 to 60% of itself, and typically moves a centre by 0.1 eV, or by 0.3 for an early metal's d and 0.7 for a metal's p."}, "notes": ["Our DFT code projects the states on free atoms' orbitals, made orthogonal by Löwdin's method, and our own script averages over energy, so counts and shares are approximate.", "A shell's centre is the mean energy of the middle 80% of its filled states, over all its element's atoms, and its marks are the means around their 10% and 90% points. Its count includes its share of the bonds, so a formally empty shell has one too.", "Energies are from the Fermi level, and states are counted down to −17 eV. A shell may have gaps between its marks, so its centre is a mean and needn't be a level. Weight in a distant band can pull a mark far out, and the centre too.", "Densities of states are of both spins, and are converged to about 5%, except beside narrow peaks and in dips. Those at the Fermi level are averaged over about 0.1 eV, so beside a steep edge they take in its tail.", "The rest of the states lies in shells that aren't named, such as most elements' outer s, or in no orbital, as between the atoms. Most metals' empty p shells aren't projected on, so their neighbours' counts and shares take in part of that weight.", "These states are calculated without spin–orbit coupling, which would split In 5p."], "values": {"filled_shells": {"Nb 4d": {"electrons_per_atom": 4.2, "centre_eV": -1.78, "lower_mark_eV": -3.5, "upper_mark_eV": -0.4}, "In 5s": {"electrons_per_atom": 1.0, "centre_eV": -6.45, "lower_mark_eV": -7.7, "upper_mark_eV": -3.2}, "In 5p": {"electrons_per_atom": 2.3, "centre_eV": -2.6, "lower_mark_eV": -4.9, "upper_mark_eV": -0.6}}, "states_at_the_fermi_level_per_eV_per_atom": 0.78, "mean_states_per_eV_per_atom_in_ranges_from_the_fermi_level": {"−1.5 to 0 eV": 1.21, "−0.3 to 0 eV": 0.82, "0 to 0.3 eV": 0.8, "0 to 1.5 eV": 0.72}, "shares_at_the_fermi_level_percent": {"Nb 4d": 83, "In 5p": 5, "In 5s": 1, "the rest": 11}, "states_at_the_fermi_level_per_eV_per_atom_of_its_element": {"Nb 4d": 0.78, "In 5s": 0.024, "In 5p": 0.25}}, "structure": {"cell": {"a": 4.664, "b": 13.725, "c": 3.465}, "sites": [["Nb", "2a", 0, 0, 0], ["Nb", "4i", 0, 0.3234, 0], ["Nb", "4j", 0, 0.1615, 0.5], ["In", "2c", 0.5, 0, 0.5]], "relaxed_in": "r²SCAN", "starting_structure": "a guess, made by putting other elements into a known structure and scaling its cell"}, "ground_state": {"method": "r²SCAN", "program": "our DFT code", "energy_above_hull_meV_per_atom": 8, "magnetic_order": "none"}, "notes_on_the_results": {"notes": ["Within 1.5 eV of the Fermi level the density of states, per eV and atom and averaged over about 0.1 eV, is highest (1.67) at −1.40 eV. It stays above half of that from −2.38 to −0.18 eV, which reaches beyond those 1.5 eV. Within 1.5 eV of the Fermi level it is lowest (0.59) at +0.90 eV."]}, "run_times": {"this_property": ["Our DFT code, r²SCAN single point with density of states (6 atoms, 640 k-points, 4,275-point k-mesh for the density of states): 10 s on 16 vCPUs (AMD EPYC)."]}}